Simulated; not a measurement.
{"material": "P-4m2 AlInP₂(112) [zincblende (110)] on Pm-3m Ca₃PN(110)", "family": "junctions of semiconductors and insulators", "design": {"substrate": "Ca3PN", "film": "AlInP2", "fit": 1}, "method": "One abrupt interface between two stoichiometric slabs in vacuum, at 0 K, with the film strained to the substrate. Indices are on the axes of each space group's standard setting. Each crystal was relaxed beforehand in r²SCAN+rVV10 in VASP. The learned potential PET-MAD ranked its faces and endings, and with D3 chose the arrangement, and but for magnetic metals and some other magnets set the film's thinning and inner displacements and each slab's far face, which DFT holds as they are. r²SCAN+rVV10 in our DFT code (PAW, 480 eV, dipole correction) relaxed up to 6 Å on each side of the interface, and the same atoms of each slab alone, for up to three pairs of endings. The values are those of the pair with the highest work of separation less the cost of its two cuts, which is the potential's less what the bare slabs gain in DFT. Band edges are those of the unstrained bulk crystals in HSE06, plus any spin–orbit shift from r²SCAN in VASP, lined up by the atoms' potentials in each slab's middle, and followed to the interface along any field there.", "check_against_measurements": {"summary": "The valence offsets were compared with published measurements on 103 pairs, whatever face was measured, and the conduction offsets on 40, many of them derived from measured gaps. They were 0.91 and 0.93 eV off (root mean square). Half of the valence offsets were within 0.38 eV, but 19 missed by over 1 eV, and the worst by 3.9 eV. Sorted afterwards, those with a face that is said to be made neutral by a partly filled plane, or with a warning of a field, did no better than predicting no change, and those with a gap of over 6 eV were about 1.2 eV off. The work and the dipole are unchecked. About a fifth of the library was added after this comparison: most of its magnets, ordered alloys and semimetals, every crystal of over 24 atoms, and those with Pr, Nd or a noble gas.", "properties": {"valence offset": {"bar": "missed, with a mean error in a change of 0.92 eV, against a bar of 0.35 and 1.76 for predicting no change", "least_change_taken_as_resolved": "0.95 eV"}, "conduction offset": {"bar": "missed, with a mean error in a change of 0.70 eV, against a bar of 0.35 and 1.42 for predicting no change", "least_change_taken_as_resolved": "0.95 eV"}}}, "warnings": ["AlInP₂ is a small ordered cell, which stands for a crystal whose mixed atoms are usually disordered. Its gap and band edges may differ from a random one's by a few tenths of an eV.", "Nothing tests how far the two crystals would react in time, or whether this interface could be grown. Other faces, endings or oxygen contents can give very different values."], "caution": "Some of these results are doubtful; see the notes after them.", "substrate": {"formula": "Ca3PN", "space_group": "Pm-3m", "lattice_lengths_A": [4.697, 4.697, 4.697], "face": "(110)", "cells_in_the_ending": 1, "outer_planes_before_relaxing": "Ca, CaPN at 1.7 Å (the cut goes through a plane of Ca₂, and leaves it partly filled, with Ca)", "on_the_relaxed_bare_face": "each element's outermost atom lies at a depth of 0.0 Å for Ca, 1.0 Å for N and 1.3 Å for P", "hse06_gap_eV": 1.62, "r2scan_rvv10_gap_without_spin_orbit_coupling_eV": 1.11, "spin_orbit_coupling_included": false, "bare_ionisation_energy_eV": 2.2, "bare_electron_affinity_eV": 0.58}, "film": {"formula": "AlInP2", "space_group": "P-4m2", "lattice_lengths_A": [4.0, 4.0, 5.688], "face": "(112)", "cells_in_the_ending": 1, "outer_planes_before_relaxing": "AlInP₂, AlInP₂ at 2.1 Å", "on_the_relaxed_bare_face": "each element's outermost atom lies at a depth of 0.0 Å for P, 0.7 Å for In and 0.7 Å for Al", "note": "The lattice lengths are the unstrained crystal's, and the bare levels the strained film's.", "hse06_gap_eV": 2.19, "r2scan_rvv10_gap_without_spin_orbit_coupling_eV": 1.84, "spin_orbit_coupling_included": true, "bare_ionisation_energy_eV": 5.92, "bare_electron_affinity_eV": 3.74}, "fit": "2 cells of AlInP₂(112) on 3 of Ca₃PN(110), with [11-1] along [1-11], in 93.6 Å² and 177 atoms; the film is strained by +1.7% and +1.4% in the plane and −1.0% along its normal", "values": {"valence_offset_eV": -1.17, "conduction_offset_eV": -0.6, "work_of_separation_J_per_m2": 1.04, "shortest_distance_across_A": 1.84, "interface_dipole_eV": 2.55, "alignment": "staggered (type II), with the lower conduction edge in AlInP₂ and the higher valence edge in Ca₃PN"}, "standard_errors": {}, "definitions": {"valence_offset_eV": "The film's valence edge less the substrate's.", "conduction_offset_eV": "The film's conduction edge less the substrate's.", "work_of_separation_J_per_m2": "The energy to part the interface into two relaxed slabs, with the film still strained.", "shortest_distance_across_A": "The shortest distance between an atom of the substrate and one of the film.", "interface_dipole_eV": "How far joining raises the film's levels against the substrate's, from where a common vacuum level puts them."}, "search": ["the learned potential PET-MAD, with D3's dispersion, relaxed 32 placings, and has a work of separation of 1.19 J/m² for this one", "Ca₃PN ends, before relaxing and in one cell of its face, in Ca, CaPN at 1.7 Å (the cut goes through a plane of Ca₂, and leaves it partly filled, with Ca)", "AlInP₂ ends, before relaxing and in one cell of its face, in AlInP₂, AlInP₂ at 2.1 Å", "AlInP₂'s indices are on its ordered cell's axes, and its (112) is the (110) face of its parent zincblende"], "other_endings": [], "bonding": "shortest distance across 1.84 Å (Al–N, the film's atom first); contacts within 1.17 times their covalent radii and 0.7 Å of both atoms' shortest: Al–N 1.1 per nm² at 1.84 Å, In–P 1.1 per nm² at 2.68 Å, P–Ca 7.5 per nm² at 2.77–3.15 Å, In–Ca 3.2 per nm² at 3.21–3.44 Å, Al–Ca 1.1 per nm² at 3.38 Å", "structure": {"cell_A": [[4.697, 6.643, 0.0], [-9.395, 6.643, 0.0], [0.0, 0.0, 53.76]], "symbols": "Ca Ca P N Ca Ca Ca P N Ca Ca Ca P N Ca Ca Ca P N Ca Ca Ca P N Ca Ca Ca P N Ca Ca Ca P N Ca Ca Ca P N Ca Ca Ca P N Ca Ca Ca P N Ca Ca Ca P N Ca Ca Ca P N Ca Ca Ca P N Ca Ca Ca P N Ca Ca Ca P N Ca Ca Ca P N Ca Ca Ca P N Ca Ca Ca P N Ca Ca Ca P N Ca Ca Ca P N Ca Ca Ca P N Ca P In Al P P In Al P P In Al P P In Al P P In Al P P In Al P P In Al P P In Al P P In Al P P In Al P P In Al P P In Al P P In Al P P In Al P P In Al P P In Al P P In Al P P In Al P", "substrate_atoms": 105, "positions_from_the_learned_potential_A": [[-7.05, 5.43, 6.82], [-4.7, 9.73, 7.85], [-4.7, 6.52, 8.16], [-2.35, 10.11, 7.88], [-2.35, 8.06, 9.34], [-2.35, 11.34, 9.84], [-4.7, 6.69, 11.24], [-4.7, 9.92, 11.31], [-2.35, 6.62, 11.23], [-7.05, 4.98, 12.89], [-2.35, 8.3, 12.89], [-4.7, 9.96, 14.55], [-4.7, 6.64, 14.55], [-2.35, 9.96, 14.55], [-2.35, 8.3, 16.21], [-7.05, 4.98, 16.21], [-4.7, 6.64, 17.87], [-4.7, 9.96, 17.87], [-2.35, 6.64, 17.87], [-7.05, 4.98, 19.53], [-2.35, 8.3, 19.53], [-4.7, 9.96, 21.19], [-4.7, 6.64, 21.19], [-2.35, 9.96, 21.19], [-2.35, 8.3, 22.85], [-7.05, 4.98, 22.85], [-4.7, 6.68, 24.44], [-4.64, 9.85, 24.21], [-2.33, 6.56, 24.57], [-2.39, 11.36, 25.85], [-2.27, 8.2, 26.29], [-4.63, 9.2, 28.22], [-4.8, 6.38, 27.34], [-2.51, 10.07, 27.71], [-7.4, 5.49, 28.73], [2.34, 5.43, 6.82], [-0.0, 3.08, 7.85], [-4.7, 13.17, 8.16], [2.34, 3.47, 7.88], [-7.05, 8.06, 9.34], [2.35, 4.7, 9.84], [-0.0, 0.04, 11.24], [-0.01, 3.27, 11.31], [-7.05, 6.62, 11.23], [2.35, 4.98, 12.89], [-7.05, 8.3, 12.89], [0.0, 3.32, 14.55], [0.0, 0.0, 14.55], [2.35, 3.32, 14.55], [-7.05, 8.3, 16.21], [2.35, 4.98, 16.21], [0.0, 0.0, 17.87], [0.0, 3.32, 17.87], [-7.05, 6.64, 17.87], [2.35, 4.98, 19.53], [-7.05, 8.3, 19.53], [0.0, 3.32, 21.19], [0.0, 0.0, 21.19], [2.35, 3.32, 21.19], [-7.05, 8.3, 22.85], [2.35, 4.98, 22.85], [-0.0, 0.31, 24.46], [-0.01, 3.38, 24.38], [-7.06, 6.65, 24.41], [2.94, 4.73, 25.96], [-7.01, 8.12, 26.29], [0.29, 3.23, 27.98], [-0.03, 0.11, 27.32], [-6.82, 10.01, 27.71], [2.83, 5.12, 29.18], [-2.35, 5.43, 6.82], [-0.0, 9.73, 7.85], [-0.01, 6.52, 8.16], [-2.35, 3.47, 7.88], [2.35, 8.06, 9.34], [-2.35, 4.7, 9.84], [-0.0, 6.69, 11.24], [-0.01, 9.92, 11.31], [2.35, 6.62, 11.23], [-2.35, 4.98, 12.89], [-2.35, 1.66, 12.89], [0.0, 9.96, 14.55], [0.0, 6.64, 14.55], [-2.35, 3.32, 14.55], [-2.35, 1.66, 16.21], [-2.35, 4.98, 16.21], [0.0, 6.64, 17.87], [-4.7, 3.32, 17.87], [2.35, 6.64, 17.87], [-2.35, 4.98, 19.53], [-2.35, 1.66, 19.53], [-4.7, 3.32, 21.19], [0.0, 6.64, 21.19], [-2.35, 3.32, 21.19], [-2.35, 1.66, 22.85], [-2.35, 4.98, 22.85], [0.02, 6.45, 24.63], [-0.01, 9.92, 24.34], [2.34, 6.64, 24.57], [-2.64, 4.79, 26.19], [2.25, 8.03, 26.6], [-0.33, 9.9, 28.5], [-0.16, 6.9, 27.95], [-2.45, 3.66, 28.57], [-2.72, 5.94, 29.28], [-1.73, 1.23, 46.94], [-3.86, 10.02, 46.28], [-1.47, 3.43, 46.23], [0.64, 4.25, 46.8], [-7.65, 7.87, 44.79], [4.06, 6.95, 44.81], [1.7, 3.62, 44.77], [-5.42, 11.05, 44.61], [0.57, 4.54, 42.83], [-6.5, 6.92, 42.7], [-4.17, 10.28, 42.7], [2.82, 7.69, 42.67], [-5.32, 11.19, 40.83], [1.7, 3.62, 40.74], [4.03, 6.95, 40.74], [-7.78, 7.71, 40.66], [2.9, 7.86, 38.84], [-4.18, 10.25, 38.76], [-6.55, 6.94, 38.76], [0.44, 4.38, 38.67], [-7.68, 7.85, 36.86], [4.03, 6.92, 36.77], [1.67, 3.61, 36.77], [-5.44, 11.01, 36.69], [0.54, 4.54, 34.89], [-6.56, 6.9, 34.82], [-4.2, 10.22, 34.82], [2.76, 7.76, 34.74], [-5.43, 11.2, 33.06], [1.57, 3.64, 32.75], [3.89, 6.92, 32.82], [-7.89, 7.71, 32.75], [2.95, 7.54, 30.76], [-4.1, 10.52, 31.02], [-6.12, 6.81, 31.54], [0.31, 4.29, 30.67], [-6.43, 4.55, 46.94], [0.84, 6.7, 46.28], [-6.16, 6.75, 46.23], [-4.05, 7.57, 46.8], [-2.95, 4.55, 44.79], [-0.63, 10.28, 44.81], [-2.99, 6.95, 44.77], [-0.73, 7.73, 44.61], [-4.12, 7.86, 42.83], [-1.81, 3.6, 42.7], [0.52, 6.95, 42.7], [-1.87, 11.01, 42.67], [-0.62, 7.87, 40.83], [-3.0, 6.94, 40.74], [-0.67, 10.28, 40.74], [-3.08, 4.39, 40.66], [-1.8, 11.18, 38.84], [0.52, 6.93, 38.76], [-1.85, 3.62, 38.76], [-4.26, 7.7, 38.67], [-2.98, 4.53, 36.86], [-0.66, 10.24, 36.77], [-3.03, 6.94, 36.77], [-0.74, 7.69, 36.69], [-4.16, 7.81, 34.88], [-1.86, 3.66, 34.7], [0.51, 6.94, 34.76], [-1.91, 10.98, 34.71], [-0.57, 7.82, 32.79], [-2.93, 6.89, 32.85], [-0.54, 10.22, 32.89], [-2.99, 4.32, 32.48], [-6.23, 4.53, 31.02], [0.48, 6.86, 30.6], [-1.88, 3.18, 30.27], [-4.21, 7.91, 30.9]], "relaxed_positions_A": [[-7.05, 5.43, 6.82], [-4.7, 9.73, 7.85], [-4.7, 6.52, 8.16], [-2.35, 10.11, 7.88], [-2.35, 8.06, 9.34], [-2.35, 11.34, 9.84], [-4.7, 6.69, 11.24], [-4.7, 9.92, 11.31], [-2.35, 6.62, 11.23], [-7.05, 4.98, 12.89], [-2.35, 8.3, 12.89], [-4.7, 9.96, 14.55], [-4.7, 6.64, 14.55], [-2.35, 9.96, 14.55], [-2.35, 8.3, 16.21], [-7.05, 4.98, 16.21], [-4.7, 6.64, 17.87], [-4.7, 9.96, 17.87], [-2.35, 6.64, 17.87], [-7.05, 4.98, 19.53], [-2.35, 8.3, 19.53], [-4.7, 9.96, 21.19], [-4.7, 6.64, 21.19], [-2.35, 9.96, 21.19], [-2.35, 8.3, 22.85], [-7.05, 4.98, 22.85], [-4.7, 6.7, 24.47], [-4.63, 9.86, 24.29], [-2.33, 6.57, 24.61], [-2.42, 11.4, 25.89], [-2.25, 8.25, 26.28], [-4.69, 9.21, 28.18], [-4.8, 6.41, 27.38], [-2.56, 10.14, 27.84], [-7.31, 5.62, 28.75], [2.34, 5.43, 6.82], [-0.0, 3.08, 7.85], [-4.7, 13.17, 8.16], [2.34, 3.47, 7.88], [-7.05, 8.06, 9.34], [2.35, 4.7, 9.84], [-0.0, 0.04, 11.24], [-0.01, 3.27, 11.31], [-7.05, 6.62, 11.23], [2.35, 4.98, 12.89], [-7.05, 8.3, 12.89], [0.0, 3.32, 14.55], [0.0, 0.0, 14.55], [2.35, 3.32, 14.55], [-7.05, 8.3, 16.21], [2.35, 4.98, 16.21], [0.0, 0.0, 17.87], [0.0, 3.32, 17.87], [-7.05, 6.64, 17.87], [2.35, 4.98, 19.53], [-7.05, 8.3, 19.53], [0.0, 3.32, 21.19], [0.0, 0.0, 21.19], [2.35, 3.32, 21.19], [-7.05, 8.3, 22.85], [2.35, 4.98, 22.85], [-0.0, 0.24, 24.44], [-0.02, 3.35, 24.51], [-7.06, 6.64, 24.45], [2.89, 4.74, 25.97], [-7.05, 8.16, 26.27], [0.25, 3.23, 28.03], [-0.04, 0.12, 27.38], [-6.84, 10.06, 27.79], [2.74, 5.25, 29.16], [-2.35, 5.43, 6.82], [-0.0, 9.73, 7.85], [-0.01, 6.52, 8.16], [-2.35, 3.47, 7.88], [2.35, 8.06, 9.34], [-2.35, 4.7, 9.84], [-0.0, 6.69, 11.24], [-0.01, 9.92, 11.31], [2.35, 6.62, 11.23], [-2.35, 4.98, 12.89], [-2.35, 1.66, 12.89], [0.0, 9.96, 14.55], [0.0, 6.64, 14.55], [-2.35, 3.32, 14.55], [-2.35, 1.66, 16.21], [-2.35, 4.98, 16.21], [0.0, 6.64, 17.87], [-4.7, 3.32, 17.87], [2.35, 6.64, 17.87], [-2.35, 4.98, 19.53], [-2.35, 1.66, 19.53], [-4.7, 3.32, 21.19], [0.0, 6.64, 21.19], [-2.35, 3.32, 21.19], [-2.35, 1.66, 22.85], [-2.35, 4.98, 22.85], [0.02, 6.48, 24.56], [-0.01, 9.89, 24.47], [2.34, 6.64, 24.59], [-2.61, 4.82, 26.17], [2.26, 8.08, 26.45], [-0.24, 9.98, 28.44], [-0.1, 6.98, 28.01], [-2.44, 3.75, 28.65], [-2.62, 6.01, 29.26], [-1.75, 1.27, 47.01], [-3.87, 10.07, 46.35], [-1.48, 3.48, 46.29], [0.63, 4.3, 46.86], [-7.66, 7.92, 44.85], [4.05, 7.0, 44.88], [1.69, 3.67, 44.83], [-5.44, 11.1, 44.68], [0.56, 4.59, 42.9], [-6.52, 6.97, 42.76], [-4.19, 10.32, 42.77], [2.81, 7.73, 42.73], [-5.33, 11.24, 40.89], [1.69, 3.66, 40.81], [4.02, 7.0, 40.81], [-7.79, 7.76, 40.72], [2.88, 7.91, 38.91], [-4.19, 10.3, 38.82], [-6.56, 6.99, 38.82], [0.43, 4.43, 38.74], [-7.69, 7.9, 36.92], [4.02, 6.97, 36.84], [1.65, 3.66, 36.84], [-5.45, 11.06, 36.75], [0.55, 4.59, 34.93], [-6.56, 6.95, 34.89], [-4.23, 10.28, 34.86], [2.75, 7.77, 34.8], [-5.41, 11.24, 32.98], [1.55, 3.7, 32.76], [3.89, 6.99, 32.86], [-7.9, 7.78, 32.84], [2.95, 7.62, 30.83], [-3.78, 10.31, 31.31], [-6.15, 6.88, 31.66], [0.28, 4.39, 30.72], [-6.44, 4.59, 47.01], [0.83, 6.75, 46.35], [-6.18, 6.8, 46.29], [-4.07, 7.62, 46.86], [-2.96, 4.6, 44.85], [-0.65, 10.32, 44.88], [-3.01, 6.99, 44.83], [-0.74, 7.77, 44.68], [-4.14, 7.91, 42.9], [-1.82, 3.65, 42.76], [0.51, 7.0, 42.77], [-1.89, 11.06, 42.73], [-0.63, 7.91, 40.89], [-3.01, 6.99, 40.81], [-0.68, 10.32, 40.81], [-3.09, 4.44, 40.72], [-1.81, 11.23, 38.91], [0.5, 6.98, 38.82], [-1.86, 3.67, 38.82], [-4.27, 7.75, 38.74], [-2.99, 4.57, 36.92], [-0.68, 10.29, 36.84], [-3.04, 6.98, 36.84], [-0.76, 7.74, 36.75], [-4.17, 7.87, 34.93], [-1.84, 3.69, 34.77], [0.49, 6.99, 34.82], [-1.94, 11.04, 34.78], [-0.58, 7.88, 32.85], [-2.93, 6.9, 32.93], [-0.54, 10.28, 32.99], [-3.0, 4.35, 32.58], [-6.14, 4.62, 31.06], [0.46, 6.97, 30.63], [-1.88, 3.26, 30.33], [-4.22, 7.88, 30.89]], "largest_force_eV_per_A": 0.054}, "notes_on_the_results": {"warnings": ["Ca₃PN's bare levels, and so the dipole, are those of its partly filled plane, and may be far from a real surface's. So may the line-up, where the crystals hardly bond."]}, "run_times": ["structure search with the learned potential PET-MAD and D3 (177 atoms): 418 s on 16 vCPUs (AMD EPYC).", "r²SCAN+rVV10 potentials and edges of a bulk crystal in our DFT code, 2 runs (4 to 5 atoms): 4 to 5 s each on 16 vCPUs (AMD EPYC).", "HSE06 band edges of a bulk crystal in our DFT code, 2 runs (4 to 5 atoms): 7 s each on 16 vCPUs (AMD EPYC).", "r²SCAN+rVV10 relaxation of a slab in our DFT code, 3 runs (72 to 177 atoms): 43 to 1,329 s each on 16 vCPUs (AMD EPYC, Intel Xeon).", "r²SCAN+rVV10 single point of a slab in our DFT code, 3 runs (72 to 177 atoms): 29 to 352 s each on 16 vCPUs (AMD EPYC)."]}